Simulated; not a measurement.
{"material": "C2/c CaAl₄O₇(100) on Pnma GeS(100)", "family": "junctions of semiconductors and insulators", "design": {"substrate": "GeS", "film": "CaAl4O7", "fit": 1}, "method": "One abrupt interface between two stoichiometric slabs in vacuum, at 0 K, with the film strained to the substrate. Indices are on the axes of each space group's standard setting. Each crystal was relaxed beforehand in r²SCAN+rVV10 in VASP. The learned potential PET-MAD ranked its faces and endings, and with D3 chose the arrangement, and but for magnetic metals and some other magnets set the film's thinning and inner displacements and each slab's far face, which DFT holds as they are. r²SCAN+rVV10 in our DFT code (PAW, 480 eV, dipole correction) relaxed up to 6 Å on each side of the interface, and the same atoms of each slab alone, for up to three pairs of endings. The values are those of the pair with the highest work of separation less the cost of its two cuts, which is the potential's less what the bare slabs gain in DFT. Band edges are those of the unstrained bulk crystals in HSE06, plus any spin–orbit shift from r²SCAN in VASP, lined up by the atoms' potentials in each slab's middle, and followed to the interface along any field there.", "check_against_measurements": {"summary": "The valence offsets were compared with published measurements on 103 pairs, whatever face was measured, and the conduction offsets on 40, many of them derived from measured gaps. They were 0.91 and 0.93 eV off (root mean square). Half of the valence offsets were within 0.38 eV, but 19 missed by over 1 eV, and the worst by 3.9 eV. Sorted afterwards, those with a face that is said to be made neutral by a partly filled plane, or with a warning of a field, did no better than predicting no change, and those with a gap of over 6 eV were about 1.2 eV off. The work and the dipole are unchecked. About a fifth of the library was added after this comparison: most of its magnets, ordered alloys and semimetals, every crystal of over 24 atoms, and those with Pr, Nd or a noble gas.", "properties": {"valence offset": {"bar": "missed, with a mean error in a change of 0.92 eV, against a bar of 0.35 and 1.76 for predicting no change", "least_change_taken_as_resolved": "0.95 eV"}, "conduction offset": {"bar": "missed, with a mean error in a change of 0.70 eV, against a bar of 0.35 and 1.42 for predicting no change", "least_change_taken_as_resolved": "0.95 eV"}}}, "warnings": ["Nothing tests how far the two crystals would react in time, or whether this interface could be grown. Other faces, endings or oxygen contents can give very different values."], "caution": "Some of these results are doubtful; see the notes after them.", "substrate": {"formula": "GeS", "space_group": "Pnma", "lattice_lengths_A": [10.519, 3.602, 4.409], "face": "(100)", "cells_in_the_ending": 1, "outer_planes_before_relaxing": "GeS, GeS at 2.5 Å", "on_the_relaxed_bare_face": "each element's outermost atom lies at a depth of 0.0 Å for Ge and 0.3 Å for S", "hse06_gap_eV": 1.69, "r2scan_rvv10_gap_without_spin_orbit_coupling_eV": 1.3, "spin_orbit_coupling_included": true, "bare_ionisation_energy_eV": 5.16, "bare_electron_affinity_eV": 3.47}, "film": {"formula": "CaAl4O7", "space_group": "C2/c", "lattice_lengths_A": [12.825, 8.862, 5.441], "face": "(100)", "cells_in_the_ending": 1, "outer_planes_before_relaxing": "CaO, Al₂O₄ at 1.4 Å, Al₂ at 2.0 Å, O₂ at 2.4 Å (the cut goes through a plane of Ca₂O₂, and leaves it partly filled, with CaO)", "on_the_relaxed_bare_face": "each element's outermost atom lies at a depth of 0.0 Å for O, 0.3 Å for Ca and 1.1 Å for Al", "note": "The lattice lengths are the unstrained crystal's, and the bare levels the strained film's.", "hse06_gap_eV": 5.88, "r2scan_rvv10_gap_without_spin_orbit_coupling_eV": 4.73, "spin_orbit_coupling_included": false, "bare_ionisation_energy_eV": 6.91, "bare_electron_affinity_eV": 1.03}, "fit": "2 cells of CaAl₄O₇(100) on 6 of GeS(100), with [010] along [001], in 95.3 Å² and 264 atoms; the film is strained by −0.5% and −0.7% in the plane and +0.5% along its normal", "values": {"valence_offset_eV": -3.31, "conduction_offset_eV": 0.88, "work_of_separation_J_per_m2": 0.51, "shortest_distance_across_A": 1.88, "interface_dipole_eV": -1.56, "alignment": "straddling (type I), with the lower conduction edge in GeS and the higher valence edge in GeS"}, "standard_errors": {}, "definitions": {"valence_offset_eV": "The film's valence edge less the substrate's.", "conduction_offset_eV": "The film's conduction edge less the substrate's.", "work_of_separation_J_per_m2": "The energy to part the interface into two relaxed slabs, with the film still strained.", "shortest_distance_across_A": "The shortest distance between an atom of the substrate and one of the film.", "interface_dipole_eV": "How far joining raises the film's levels against the substrate's, from where a common vacuum level puts them."}, "search": ["the learned potential PET-MAD, with D3's dispersion, relaxed 32 placings, and has a work of separation of 0.56 J/m² for this one", "GeS ends, before relaxing and in one cell of its face, in GeS, GeS at 2.5 Å", "CaAl₄O₇ ends, before relaxing and in one cell of its face, in CaO, Al₂O₄ at 1.4 Å, Al₂ at 2.0 Å, O₂ at 2.4 Å (the cut goes through a plane of Ca₂O₂, and leaves it partly filled, with CaO)"], "other_endings": [], "bonding": "shortest distance across 1.88 Å (O–Ge, the film's atom first); contacts within 1.17 times their covalent radii and 0.7 Å of both atoms' shortest: O–Ge 1.0 per nm² at 1.88 Å, Ca–S 2.1 per nm² at 2.94 Å, Ca–Ge 2.1 per nm² at 3.07–3.15 Å", "structure": {"cell_A": [[0.0, 8.819, 0.0], [-10.806, 0.0, 0.0], [0.0, 0.0, 57.6]], "symbols": "Ge S S Ge Ge S S Ge Ge S S Ge Ge S S Ge Ge S S Ge Ge S S Ge Ge S S Ge Ge S S Ge Ge S S Ge Ge S S Ge Ge S S Ge Ge S S Ge Ge S S Ge Ge S S Ge Ge S S Ge Ge S S Ge Ge S S Ge Ge S S Ge Ge S S Ge Ge S S Ge Ge S S Ge Ge S S Ge Ge S S Ge Ge S S Ge Ge S S Ge Ge S S Ge Ge S S Ge Ge S S Ge Ge S S Ge Ge S S Ge Ca O O O O O Al Al Al Al O O O O Al Al Al Al O O O O Ca Ca O O O O O O Al Al Al Al O O O O Al Al Al Al O O O O Ca Ca O O O O O O Al Al Al Al O O O O Al Al Al Al O O O O Ca O Ca O O O O O Al Al Al Al O O O O Al Al Al Al O O O O Ca Ca O O O O O O Al Al Al Al O O O O Al Al Al Al O O O O Ca Ca O O O O O O Al Al Al Al O O O O Al Al Al Al O O O O Ca O", "substrate_atoms": 120, "positions_from_the_learned_potential_A": [[-4.5, 2.65, 6.74], [-6.3, 4.25, 7.05], [-4.5, 2.06, 9.08], [-6.3, 0.46, 9.39], [-4.5, 3.83, 12.11], [-6.3, 2.24, 12.4], [-4.5, 0.03, 14.47], [-6.3, 1.63, 14.77], [-4.5, 2.78, 17.37], [-6.3, 4.38, 17.66], [-4.5, 2.17, 19.73], [-6.3, 0.58, 20.03], [-4.5, 3.83, 22.63], [-6.3, 2.24, 22.92], [-4.5, 0.03, 24.99], [-6.3, 1.63, 25.29], [-4.49, 2.76, 28.06], [-6.31, 4.36, 28.36], [-4.5, 2.14, 30.4], [-6.24, 0.49, 30.69], [-4.5, 7.06, 6.74], [-6.3, 8.66, 7.05], [-4.5, 6.47, 9.08], [-6.3, 4.87, 9.39], [-4.5, 8.24, 12.11], [-6.3, 6.64, 12.4], [-4.5, 4.44, 14.47], [-6.3, 6.03, 14.77], [-4.5, 7.19, 17.37], [-6.3, 8.79, 17.66], [-4.5, 6.58, 19.73], [-6.3, 4.99, 20.03], [-4.5, 8.24, 22.63], [-6.3, 6.64, 22.92], [-4.5, 4.44, 24.99], [-6.3, 6.03, 25.29], [-4.46, 7.25, 27.91], [-6.3, 0.02, 28.33], [-4.47, 6.64, 30.31], [-6.28, 5.07, 30.66], [-0.9, 2.65, 6.74], [-2.7, 4.25, 7.05], [-0.9, 2.06, 9.08], [-2.7, 0.46, 9.39], [-0.9, 3.83, 12.11], [-2.7, 2.24, 12.4], [-0.9, 0.03, 14.47], [-2.7, 1.63, 14.77], [-0.9, 2.78, 17.37], [-2.7, 4.38, 17.66], [-0.9, 2.17, 19.73], [-2.7, 0.58, 20.03], [-0.9, 3.83, 22.63], [-2.7, 2.24, 22.92], [-0.9, 0.03, 24.99], [-2.7, 1.63, 25.29], [-0.89, 2.63, 28.32], [-2.67, 4.34, 28.35], [-0.87, 2.19, 30.73], [-2.72, 0.48, 31.03], [-0.9, 7.06, 6.74], [-2.7, 8.66, 7.05], [-0.9, 6.47, 9.08], [-2.7, 4.87, 9.39], [-0.9, 8.24, 12.11], [-2.7, 6.64, 12.4], [-0.9, 4.44, 14.47], [-2.7, 6.03, 14.77], [-0.9, 7.19, 17.37], [-2.7, 8.79, 17.66], [-0.9, 6.58, 19.73], [-2.7, 4.99, 20.03], [-0.9, 8.24, 22.63], [-2.7, 6.64, 22.92], [-0.9, 4.44, 24.99], [-2.7, 6.03, 25.29], [-0.89, 7.26, 27.85], [-2.68, 8.77, 28.07], [-0.88, 6.6, 30.34], [-2.69, 5.11, 30.58], [-8.11, 2.65, 6.74], [-9.9, 4.25, 7.05], [-8.1, 2.06, 9.08], [-9.9, 0.46, 9.39], [-8.1, 3.83, 12.11], [-9.91, 2.24, 12.4], [-8.1, 0.03, 14.47], [-9.91, 1.63, 14.77], [-8.1, 2.78, 17.37], [-9.91, 4.38, 17.66], [-8.1, 2.17, 19.73], [-9.91, 0.58, 20.03], [-8.1, 3.83, 22.63], [-9.91, 2.24, 22.92], [-8.1, 0.03, 24.99], [-9.91, 1.63, 25.29], [-8.11, 2.74, 28.12], [-9.9, 4.32, 28.37], [-8.08, 2.07, 30.52], [-9.93, 0.44, 30.91], [-8.11, 7.06, 6.74], [-9.9, 8.66, 7.05], [-8.1, 6.47, 9.08], [-9.9, 4.87, 9.39], [-8.1, 8.24, 12.11], [-9.91, 6.64, 12.4], [-8.1, 4.44, 14.47], [-9.91, 6.03, 14.77], [-8.1, 7.19, 17.37], [-9.91, 8.79, 17.66], [-8.1, 6.58, 19.73], [-9.91, 4.99, 20.03], [-8.1, 8.24, 22.63], [-9.91, 6.64, 22.92], [-8.1, 4.44, 24.99], [-9.91, 6.03, 25.29], [-8.14, 7.26, 27.97], [-9.92, 0.01, 28.19], [-8.11, 6.66, 30.35], [-9.91, 5.09, 30.61], [-0.78, 2.78, 50.48], [-10.73, 4.9, 50.86], [-2.28, 1.34, 49.79], [-10.55, 0.73, 50.03], [-9.81, 3.12, 49.16], [-1.73, 7.35, 49.96], [-9.44, 4.74, 49.58], [-0.96, 5.88, 49.78], [-9.27, 1.48, 49.16], [-1.19, 0.03, 49.36], [-7.66, 4.72, 49.12], [-10.33, 5.99, 48.69], [-9.08, 0.98, 47.47], [-0.98, 0.12, 47.53], [-7.67, 4.31, 47.24], [-10.38, 5.89, 46.95], [-2.12, 1.15, 46.61], [-10.28, 0.11, 46.54], [-1.6, 2.8, 46.72], [-9.8, 7.32, 46.22], [-9.25, 4.62, 46.55], [-1.2, 5.5, 46.51], [-7.96, 6.8, 45.08], [-10.66, 3.4, 45.08], [-7.96, 0.41, 45.08], [-10.67, 0.98, 45.08], [-9.34, 5.58, 43.65], [-1.24, 4.62, 43.65], [-0.85, 7.35, 43.61], [-8.95, 2.85, 43.61], [-0.34, 0.17, 43.6], [-8.44, 1.21, 43.6], [-0.15, 5.86, 43.06], [-8.26, 4.34, 43.06], [-9.58, 0.18, 42.7], [-1.48, 1.2, 42.7], [-0.05, 5.61, 41.29], [-8.16, 4.59, 41.29], [-9.49, 8.74, 40.93], [-1.38, 1.46, 40.93], [-9.3, 5.62, 40.39], [-1.19, 4.58, 40.39], [-8.79, 7.26, 40.38], [-0.68, 2.94, 40.38], [-0.29, 0.21, 40.34], [-8.4, 1.17, 40.34], [-9.78, 2.39, 38.91], [-1.68, 7.81, 38.91], [-9.79, 4.81, 38.91], [-1.69, 5.39, 38.91], [-0.38, 1.17, 37.55], [-8.45, 0.27, 37.58], [-8.05, 2.99, 37.41], [-10.71, 7.26, 37.66], [-7.52, 4.64, 37.37], [-10.19, 5.65, 37.43], [-1.94, 1.48, 36.86], [-10.08, 8.72, 37.06], [-0.57, 4.75, 36.5], [-8.66, 5.66, 36.47], [-1.77, 1.1, 35.1], [-10.0, 0.02, 35.33], [-0.41, 4.43, 34.75], [-8.49, 5.85, 34.64], [-0.12, 1.23, 34.42], [-8.61, 0.02, 34.22], [-10.51, 2.86, 34.6], [-7.85, 7.36, 34.14], [-2.03, 4.47, 34.19], [-10.0, 5.37, 33.95], [-8.96, 3.32, 33.02], [-9.69, 0.9, 33.06], [-6.19, 2.78, 50.48], [-5.33, 4.9, 50.86], [-7.68, 1.34, 49.79], [-5.14, 0.73, 50.03], [-4.41, 3.12, 49.16], [-7.14, 7.35, 49.96], [-4.04, 4.74, 49.58], [-6.36, 5.88, 49.78], [-3.87, 1.48, 49.16], [-6.59, 0.03, 49.36], [-2.25, 4.72, 49.12], [-4.93, 5.99, 48.69], [-3.68, 0.98, 47.47], [-6.38, 0.12, 47.53], [-2.26, 4.31, 47.24], [-4.98, 5.89, 46.95], [-7.53, 1.15, 46.61], [-4.88, 0.11, 46.54], [-7.0, 2.8, 46.72], [-4.4, 7.32, 46.22], [-3.84, 4.62, 46.55], [-6.6, 5.5, 46.51], [-2.55, 6.8, 45.08], [-5.26, 3.4, 45.08], [-2.56, 0.41, 45.08], [-5.26, 0.98, 45.08], [-3.94, 5.58, 43.65], [-6.64, 4.62, 43.65], [-6.25, 7.35, 43.61], [-3.55, 2.85, 43.61], [-5.74, 0.17, 43.6], [-3.04, 1.21, 43.6], [-5.56, 5.86, 43.06], [-2.85, 4.34, 43.06], [-4.18, 0.18, 42.7], [-6.88, 1.2, 42.7], [-5.46, 5.61, 41.29], [-2.75, 4.59, 41.29], [-4.08, 8.74, 40.93], [-6.78, 1.46, 40.93], [-3.89, 5.62, 40.39], [-6.59, 4.58, 40.39], [-3.38, 7.26, 40.38], [-6.09, 2.94, 40.38], [-5.7, 0.21, 40.34], [-3.0, 1.17, 40.34], [-4.38, 2.39, 38.91], [-7.08, 7.81, 38.91], [-4.39, 4.81, 38.91], [-7.09, 5.39, 38.91], [-5.76, 1.25, 36.91], [-3.08, 0.28, 37.49], [-2.65, 2.97, 37.38], [-5.35, 7.28, 37.49], [-2.12, 4.63, 37.39], [-4.81, 5.64, 37.41], [-7.55, 1.49, 36.79], [-4.59, 8.65, 36.82], [-5.96, 4.68, 36.46], [-3.28, 5.65, 36.49], [-7.47, 1.21, 34.98], [-4.52, 0.06, 35.04], [-5.81, 4.41, 34.66], [-3.07, 5.81, 34.66], [-5.7, 1.36, 35.01], [-2.93, 0.05, 34.2], [-5.19, 2.8, 34.32], [-2.36, 7.29, 34.21], [-7.45, 4.52, 34.15], [-4.57, 5.35, 33.93], [-3.45, 3.31, 32.94], [-3.06, 1.04, 32.78]], "relaxed_positions_A": [[-4.5, 2.65, 6.74], [-6.3, 4.25, 7.05], [-4.5, 2.06, 9.08], [-6.3, 0.46, 9.39], [-4.5, 3.83, 12.11], [-6.3, 2.24, 12.4], [-4.5, 0.03, 14.47], [-6.3, 1.63, 14.77], [-4.5, 2.78, 17.37], [-6.3, 4.38, 17.66], [-4.5, 2.17, 19.73], [-6.3, 0.58, 20.03], [-4.5, 3.83, 22.63], [-6.3, 2.24, 22.92], [-4.5, 0.03, 24.99], [-6.3, 1.63, 25.29], [-4.5, 2.78, 28.02], [-6.31, 4.38, 28.31], [-4.52, 2.16, 30.38], [-6.28, 0.53, 30.65], [-4.5, 7.06, 6.74], [-6.3, 8.66, 7.05], [-4.5, 6.47, 9.08], [-6.3, 4.87, 9.39], [-4.5, 8.24, 12.11], [-6.3, 6.64, 12.4], [-4.5, 4.44, 14.47], [-6.3, 6.03, 14.77], [-4.5, 7.19, 17.37], [-6.3, 8.79, 17.66], [-4.5, 6.58, 19.73], [-6.3, 4.99, 20.03], [-4.5, 8.24, 22.63], [-6.3, 6.64, 22.92], [-4.5, 4.44, 24.99], [-6.3, 6.03, 25.29], [-4.46, 7.28, 27.86], [-6.3, 0.04, 28.31], [-4.49, 6.67, 30.27], [-6.29, 5.09, 30.6], [-0.9, 2.65, 6.74], [-2.7, 4.25, 7.05], [-0.9, 2.06, 9.08], [-2.7, 0.46, 9.39], [-0.9, 3.83, 12.11], [-2.7, 2.24, 12.4], [-0.9, 0.03, 14.47], [-2.7, 1.63, 14.77], [-0.9, 2.78, 17.37], [-2.7, 4.38, 17.66], [-0.9, 2.17, 19.73], [-2.7, 0.58, 20.03], [-0.9, 3.83, 22.63], [-2.7, 2.24, 22.92], [-0.9, 0.03, 24.99], [-2.7, 1.63, 25.29], [-0.91, 2.67, 28.23], [-2.69, 4.36, 28.3], [-0.88, 2.2, 30.63], [-2.74, 0.51, 30.97], [-0.9, 7.06, 6.74], [-2.7, 8.66, 7.05], [-0.9, 6.47, 9.08], [-2.7, 4.87, 9.39], [-0.9, 8.24, 12.11], [-2.7, 6.64, 12.4], [-0.9, 4.44, 14.47], [-2.7, 6.03, 14.77], [-0.9, 7.19, 17.37], [-2.7, 8.79, 17.66], [-0.9, 6.58, 19.73], [-2.7, 4.99, 20.03], [-0.9, 8.24, 22.63], [-2.7, 6.64, 22.92], [-0.9, 4.44, 24.99], [-2.7, 6.03, 25.29], [-0.92, 7.29, 27.81], [-2.69, 8.83, 28.04], [-0.89, 6.61, 30.3], [-2.7, 5.13, 30.53], [-8.11, 2.65, 6.74], [-9.9, 4.25, 7.05], [-8.1, 2.06, 9.08], [-9.9, 0.46, 9.39], [-8.1, 3.83, 12.11], [-9.91, 2.24, 12.4], [-8.1, 0.03, 14.47], [-9.91, 1.63, 14.77], [-8.1, 2.78, 17.37], [-9.91, 4.38, 17.66], [-8.1, 2.17, 19.73], [-9.91, 0.58, 20.03], [-8.1, 3.83, 22.63], [-9.91, 2.24, 22.92], [-8.1, 0.03, 24.99], [-9.91, 1.63, 25.29], [-8.11, 2.78, 28.04], [-9.91, 4.35, 28.3], [-8.11, 2.1, 30.43], [-9.94, 0.46, 30.69], [-8.11, 7.06, 6.74], [-9.9, 8.66, 7.05], [-8.1, 6.47, 9.08], [-9.9, 4.87, 9.39], [-8.1, 8.24, 12.11], [-9.91, 6.64, 12.4], [-8.1, 4.44, 14.47], [-9.91, 6.03, 14.77], [-8.1, 7.19, 17.37], [-9.91, 8.79, 17.66], [-8.1, 6.58, 19.73], [-9.91, 4.99, 20.03], [-8.1, 8.24, 22.63], [-9.91, 6.64, 22.92], [-8.1, 4.44, 24.99], [-9.91, 6.03, 25.29], [-8.13, 7.29, 27.93], [-9.93, 0.05, 28.16], [-8.11, 6.66, 30.31], [-9.91, 5.09, 30.55], [-0.78, 2.77, 50.45], [-10.73, 4.89, 50.83], [-2.28, 1.33, 49.76], [-10.54, 0.71, 50.0], [-9.81, 3.11, 49.13], [-1.73, 7.34, 49.93], [-9.44, 4.73, 49.55], [-0.96, 5.86, 49.75], [-9.27, 1.46, 49.13], [-1.19, 0.02, 49.34], [-7.66, 4.71, 49.1], [-10.33, 5.97, 48.66], [-9.08, 0.96, 47.44], [-0.98, 0.11, 47.5], [-7.67, 4.3, 47.21], [-10.38, 5.88, 46.92], [-2.12, 1.14, 46.58], [-10.28, 0.09, 46.51], [-1.6, 2.78, 46.69], [-9.8, 7.31, 46.19], [-9.25, 4.6, 46.52], [-1.2, 5.48, 46.48], [-7.96, 6.78, 45.05], [-10.66, 3.39, 45.05], [-7.96, 0.39, 45.05], [-10.66, 0.96, 45.05], [-9.34, 5.57, 43.62], [-1.24, 4.6, 43.62], [-0.85, 7.33, 43.58], [-8.95, 2.84, 43.58], [-0.34, 0.16, 43.57], [-8.44, 1.2, 43.57], [-0.15, 5.85, 43.03], [-8.26, 4.32, 43.03], [-9.58, 0.17, 42.67], [-1.47, 1.19, 42.67], [-0.05, 5.6, 41.26], [-8.16, 4.58, 41.26], [-9.49, 8.73, 40.9], [-1.38, 1.44, 40.9], [-9.3, 5.6, 40.36], [-1.19, 4.57, 40.36], [-8.79, 7.25, 40.35], [-0.68, 2.92, 40.35], [-0.29, 0.2, 40.31], [-8.4, 1.16, 40.31], [-9.78, 2.37, 38.88], [-1.68, 7.8, 38.88], [-9.79, 4.8, 38.88], [-1.69, 5.37, 38.88], [-0.38, 1.15, 37.55], [-8.45, 0.27, 37.59], [-8.04, 2.98, 37.41], [-10.68, 7.25, 37.68], [-7.52, 4.62, 37.34], [-10.19, 5.64, 37.4], [-1.93, 1.47, 36.84], [-10.07, 8.7, 37.05], [-0.58, 4.76, 36.48], [-8.67, 5.65, 36.45], [-1.74, 1.07, 35.09], [-9.98, 0.0, 35.33], [-0.42, 4.42, 34.72], [-8.5, 5.83, 34.6], [-0.08, 1.22, 34.4], [-8.61, 0.01, 34.18], [-10.51, 2.85, 34.62], [-7.84, 7.33, 34.13], [-2.05, 4.44, 34.18], [-10.02, 5.36, 33.93], [-9.0, 3.29, 32.97], [-9.66, 0.93, 33.08], [-6.19, 2.77, 50.45], [-5.33, 4.89, 50.83], [-7.68, 1.33, 49.76], [-5.14, 0.71, 50.0], [-4.41, 3.11, 49.13], [-7.14, 7.34, 49.93], [-4.04, 4.73, 49.55], [-6.36, 5.86, 49.75], [-3.87, 1.46, 49.13], [-6.59, 0.02, 49.34], [-2.25, 4.71, 49.1], [-4.93, 5.97, 48.66], [-3.68, 0.96, 47.44], [-6.38, 0.11, 47.5], [-2.26, 4.3, 47.21], [-4.98, 5.88, 46.92], [-7.53, 1.14, 46.58], [-4.88, 0.09, 46.51], [-7.0, 2.78, 46.69], [-4.4, 7.31, 46.19], [-3.84, 4.6, 46.52], [-6.6, 5.48, 46.48], [-2.55, 6.78, 45.05], [-5.25, 3.39, 45.05], [-2.56, 0.39, 45.05], [-5.26, 0.96, 45.05], [-3.94, 5.57, 43.62], [-6.64, 4.6, 43.62], [-6.25, 7.33, 43.58], [-3.55, 2.84, 43.58], [-5.74, 0.16, 43.57], [-3.04, 1.2, 43.57], [-5.55, 5.85, 43.03], [-2.85, 4.32, 43.03], [-4.18, 0.17, 42.67], [-6.88, 1.19, 42.67], [-5.45, 5.6, 41.26], [-2.75, 4.58, 41.26], [-4.08, 8.73, 40.9], [-6.78, 1.44, 40.9], [-3.89, 5.6, 40.36], [-6.59, 4.57, 40.36], [-3.38, 7.25, 40.35], [-6.08, 2.92, 40.35], [-5.7, 0.2, 40.31], [-3.0, 1.16, 40.31], [-4.38, 2.37, 38.88], [-7.08, 7.8, 38.88], [-4.39, 4.8, 38.88], [-7.09, 5.37, 38.88], [-5.75, 1.24, 36.91], [-3.07, 0.28, 37.49], [-2.64, 2.96, 37.38], [-5.33, 7.28, 37.5], [-2.12, 4.62, 37.35], [-4.81, 5.62, 37.38], [-7.54, 1.48, 36.77], [-4.57, 8.64, 36.8], [-5.96, 4.67, 36.43], [-3.28, 5.64, 36.46], [-7.45, 1.18, 34.98], [-4.49, 0.06, 35.03], [-5.82, 4.4, 34.63], [-3.08, 5.79, 34.62], [-5.68, 1.34, 34.98], [-2.9, 0.05, 34.17], [-5.19, 2.79, 34.29], [-2.36, 7.28, 34.2], [-7.47, 4.48, 34.14], [-4.59, 5.34, 33.92], [-3.47, 3.3, 32.88], [-3.01, 1.04, 32.75]], "largest_force_eV_per_A": 0.071}, "notes_on_the_results": {"warnings": ["CaAl₄O₇'s bare levels, and so the dipole, are those of its partly filled plane, and may be far from a real surface's. So may the line-up, where the crystals hardly bond."]}, "run_times": ["structure search with the learned potential PET-MAD and D3 (264 atoms): 682 s on 16 vCPUs (Intel Xeon).", "r²SCAN+rVV10 potentials and edges of a bulk crystal in our DFT code, 2 runs (8 to 24 atoms): 5 to 6 s each on 16 vCPUs (AMD EPYC, Intel Xeon).", "HSE06 band edges of a bulk crystal in our DFT code, 2 runs (8 to 24 atoms): 6 to 12 s each on 16 vCPUs (AMD EPYC).", "r²SCAN+rVV10 relaxation of a slab in our DFT code, 3 runs (120 to 264 atoms): 83 to 711 s each on 16 vCPUs (AMD EPYC, Intel Xeon).", "r²SCAN+rVV10 single point of a slab in our DFT code, 3 runs (120 to 264 atoms): 88 to 760 s each on 16 vCPUs (Intel Xeon)."]}